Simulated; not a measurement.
{"material": "P3₁21 BiPO₄(0001) on P-3m1 La₂O₂Se(0001)", "family": "junctions of semiconductors and insulators", "design": {"substrate": "La2O2Se", "film": "BiPO4", "fit": 1}, "method": "One abrupt interface between two stoichiometric slabs in vacuum, at 0 K, with the film strained to the substrate. Indices are on the axes of each space group's standard setting. Each crystal was relaxed beforehand in r²SCAN+rVV10 in VASP. The learned potential PET-MAD ranked its faces and endings, and with D3 chose the arrangement, and but for magnetic metals and some other magnets set the film's thinning and inner displacements and each slab's far face, which DFT holds as they are. r²SCAN+rVV10 in our DFT code (PAW, 480 eV, dipole correction) relaxed up to 6 Å on each side of the interface, and the same atoms of each slab alone, for up to three pairs of endings. The values are those of the pair with the highest work of separation less the cost of its two cuts, which is the potential's less what the bare slabs gain in DFT. Band edges are those of the unstrained bulk crystals in HSE06, plus any spin–orbit shift, lined up by the atoms' potentials in each slab's middle, and followed to the interface along any field there. The spin–orbit shifts of BiPO₄ are HSE06's own, on that build. They're how far the whole zone's edges move, against the mean potential, when the coupling is turned on. The spin–orbit shifts of La₂O₂Se are from r²SCAN in VASP.", "check_against_measurements": {"summary": "The valence offsets were compared with published measurements on 103 pairs, whatever face was measured, and the conduction offsets on 40, many of them derived from measured gaps. They were 0.91 and 0.93 eV off (root mean square). Half of the valence offsets were within 0.38 eV, but 19 missed by over 1 eV, and the worst by 3.9 eV. Sorted afterwards, those with a face that is said to be made neutral by a partly filled plane, or with a warning of a field, did no better than predicting no change, and those with a gap of over 6 eV were about 1.2 eV off. The work and the dipole are unchecked. About a fifth of the library was added after this comparison: most of its magnets, ordered alloys and semimetals, every crystal of over 24 atoms, and those with Pr, Nd or a noble gas.", "properties": {"valence offset": {"bar": "missed, with a mean error in a change of 0.92 eV, against a bar of 0.35 and 1.76 for predicting no change", "least_change_taken_as_resolved": "0.95 eV"}, "conduction offset": {"bar": "missed, with a mean error in a change of 0.70 eV, against a bar of 0.35 and 1.42 for predicting no change", "least_change_taken_as_resolved": "0.95 eV"}}}, "warnings": ["Nothing tests how far the two crystals would react in time, or whether this interface could be grown. Other faces, endings or oxygen contents can give very different values."], "caution": "Some of these results are doubtful; see the notes after them.", "substrate": {"formula": "La2O2Se", "space_group": "P-3m1", "lattice_lengths_A": [4.074, 4.074, 7.153], "face": "(0001)", "cells_in_the_ending": 1, "outer_planes_before_relaxing": "O, La at 0.6 Å, Se at 2.7 Å", "on_the_relaxed_bare_face": "each element's outermost atom lies at a depth of 0.0 Å for O, 0.6 Å for La and 2.6 Å for Se", "hse06_gap_eV": 3.26, "r2scan_rvv10_gap_without_spin_orbit_coupling_eV": 2.71, "spin_orbit_coupling_included": true, "bare_ionisation_energy_eV": 4.81, "bare_electron_affinity_eV": 1.55}, "film": {"formula": "BiPO4", "space_group": "P3_121", "lattice_lengths_A": [6.953, 6.953, 6.444], "face": "(0001)", "cells_in_the_ending": 2, "outer_planes_before_relaxing": "BiO₄, P₂ at 1.1 Å, Bi₂O₆ at 2.1 Å, O₂ at 2.4 Å", "on_the_relaxed_bare_face": "each element's outermost atom lies at a depth of 0.0 Å for O, 0.2 Å for Bi and 0.9 Å for P", "note": "The lattice lengths are the unstrained crystal's, and the bare levels the strained film's.", "hse06_gap_eV": 4.91, "r2scan_rvv10_gap_without_spin_orbit_coupling_eV": 4.89, "spin_orbit_coupling_included": true, "bare_ionisation_energy_eV": 8.12, "bare_electron_affinity_eV": 3.21}, "fit": "2 cells of BiPO₄(0001) on 6 of La₂O₂Se(0001), with [1-210] along [1-100], in 86.2 Å² and 198 atoms; the film is strained by +1.5% and +1.5% in the plane and −0.3% along its normal", "values": {"valence_offset_eV": -3.09, "conduction_offset_eV": -1.44, "work_of_separation_J_per_m2": 0.81, "shortest_distance_across_A": 2.06, "interface_dipole_eV": 0.22, "alignment": "staggered (type II), with the lower conduction edge in BiPO₄ and the higher valence edge in La₂O₂Se"}, "standard_errors": {}, "definitions": {"valence_offset_eV": "The film's valence edge less the substrate's.", "conduction_offset_eV": "The film's conduction edge less the substrate's.", "work_of_separation_J_per_m2": "The energy to part the interface into two relaxed slabs, with the film still strained.", "shortest_distance_across_A": "The shortest distance between an atom of the substrate and one of the film.", "interface_dipole_eV": "How far joining raises the film's levels against the substrate's, from where a common vacuum level puts them."}, "search": ["the learned potential PET-MAD, with D3's dispersion, relaxed 32 placings, and has a work of separation of 0.98 J/m² for this one", "La₂O₂Se ends, before relaxing and in one cell of its face, in O, La at 0.6 Å, Se at 2.7 Å", "BiPO₄(0001) is made neutral by a partly filled outer plane, and ends, before relaxing and in 2 cells of its face, in BiO₄, P₂ at 1.1 Å, Bi₂O₆ at 2.1 Å, O₂ at 2.4 Å", "BiPO₄ is chiral, and the search may have laid it in either hand"], "other_endings": [], "bonding": "shortest distance across 2.06 Å (Bi–O, the film's atom first); contacts within 1.17 times their covalent radii and 0.7 Å of both atoms' shortest: Bi–O 1.2 per nm² at 2.06 Å, O–La 7.0 per nm² at 2.44–3.13 Å", "structure": {"cell_A": [[0.0, 7.056, 0.0], [-12.222, 0.0, 0.0], [0.0, 0.0, 53.76]], "symbols": "O La Se La O O La Se La O O La Se La O O La Se La O O La Se La O O La Se La O O La Se La O O La Se La O O La Se La O O La Se La O O La Se La O O La Se La O O La Se La O O La Se La O O La Se La O O La Se La O O La Se La O O La Se La O Bi O O O O P P O O O O Bi Bi O O O O P P O O O O Bi Bi O O O O P P O O O O Bi Bi O O O O P P O O O O Bi Bi O O O O P P O O O O Bi Bi O O O O P P O O O O Bi Bi O O O O P P O O O O Bi Bi O O O O P P O O O O Bi Bi O O O O P P O O O O Bi", "substrate_atoms": 90, "positions_from_the_learned_potential_A": [[-8.15, 2.35, 6.78], [-6.11, 1.18, 7.32], [-8.15, 0.0, 9.4], [-8.15, 2.35, 11.47], [-6.11, 1.18, 12.1], [-8.15, 2.35, 13.87], [-6.11, 1.18, 14.5], [-8.15, 0.0, 16.57], [-8.15, 2.35, 18.63], [-6.11, 1.18, 19.26], [-8.15, 2.35, 21.03], [-6.1, 1.19, 21.69], [-8.09, 0.01, 23.7], [-8.13, 2.34, 25.78], [-6.02, 1.27, 26.25], [-10.19, 5.88, 6.78], [-8.15, 4.7, 7.32], [-10.19, 3.53, 9.4], [-10.18, 5.88, 11.47], [-8.15, 4.7, 12.1], [-10.18, 5.88, 13.87], [-8.15, 4.7, 14.5], [-10.18, 3.53, 16.57], [-10.18, 5.88, 18.63], [-8.15, 4.7, 19.26], [-10.18, 5.88, 21.03], [-8.15, 4.7, 21.69], [-10.22, 3.55, 23.7], [-9.96, 6.08, 25.85], [-8.17, 4.5, 26.36], [-4.08, 2.35, 6.78], [-2.04, 1.18, 7.32], [-4.07, 0.0, 9.4], [-4.07, 2.35, 11.47], [-2.04, 1.18, 12.1], [-4.07, 2.35, 13.87], [-2.04, 1.18, 14.5], [-4.07, 0.0, 16.57], [-4.07, 2.35, 18.63], [-2.04, 1.18, 19.26], [-4.07, 2.35, 21.03], [-2.06, 1.16, 21.67], [-4.09, 0.01, 23.7], [-4.11, 2.37, 25.98], [-2.01, 0.93, 26.25], [-6.11, 5.88, 6.78], [-4.08, 4.7, 7.32], [-6.11, 3.53, 9.4], [-6.11, 5.88, 11.47], [-4.07, 4.7, 12.1], [-6.11, 5.88, 13.87], [-4.07, 4.7, 14.5], [-6.11, 3.53, 16.57], [-6.11, 5.88, 18.63], [-4.07, 4.7, 19.26], [-6.11, 5.88, 21.03], [-4.1, 4.72, 21.69], [-6.12, 3.58, 23.72], [-6.16, 5.96, 26.02], [-4.17, 4.87, 26.38], [-0.0, 2.35, 6.78], [-10.19, 1.18, 7.32], [-0.0, 0.0, 9.4], [-0.0, 2.35, 11.47], [-10.18, 1.18, 12.1], [-0.0, 2.35, 13.87], [-10.18, 1.18, 14.5], [0.0, 0.0, 16.57], [-0.0, 2.35, 18.63], [-10.18, 1.18, 19.26], [-0.0, 2.35, 21.03], [-10.18, 1.18, 21.67], [-12.2, 6.98, 23.67], [-0.15, 2.12, 25.65], [-10.35, 1.35, 26.3], [-2.04, 5.88, 6.78], [-0.0, 4.7, 7.32], [-2.04, 3.53, 9.4], [-2.04, 5.88, 11.47], [-0.0, 4.7, 12.1], [-2.04, 5.88, 13.87], [-0.0, 4.7, 14.5], [-2.04, 3.53, 16.57], [-2.04, 5.88, 18.63], [-0.0, 4.7, 19.26], [-2.04, 5.88, 21.03], [-12.22, 4.69, 21.67], [-2.06, 3.51, 23.72], [-2.16, 5.82, 25.76], [-12.01, 5.02, 26.52], [-5.13, 0.77, 46.8], [-3.13, 0.01, 46.92], [-8.26, 4.27, 46.72], [-0.8, 6.04, 46.98], [-6.29, 2.66, 46.77], [-1.85, 6.56, 46.11], [-7.44, 3.24, 45.92], [-1.41, 0.72, 45.18], [-6.95, 4.15, 44.72], [-2.35, 5.54, 45.01], [-8.22, 2.12, 45.22], [-1.98, 2.81, 44.91], [-8.37, 5.84, 45.04], [-4.32, 1.65, 44.93], [-10.34, 4.99, 44.83], [-12.13, 3.26, 44.79], [-5.92, 6.93, 44.96], [-5.08, 0.71, 43.93], [-11.21, 4.13, 43.92], [-4.17, 6.9, 43.08], [-10.36, 3.23, 43.0], [-12.05, 4.99, 42.94], [-5.96, 1.48, 42.96], [-1.95, 6.34, 42.95], [-8.17, 2.74, 42.9], [-2.07, 1.99, 42.88], [-8.2, 5.37, 42.81], [-2.76, 4.3, 42.62], [-8.86, 0.66, 42.69], [-2.48, 3.04, 41.79], [-8.58, 6.49, 41.81], [-3.71, 2.58, 40.98], [-9.82, 6.11, 40.98], [-1.34, 3.19, 40.78], [-7.45, 6.72, 40.78], [-5.17, 0.9, 40.73], [-11.28, 4.43, 40.73], [-2.88, 6.73, 40.7], [-8.99, 3.2, 40.7], [-0.52, 6.1, 40.48], [-6.63, 2.57, 40.48], [-1.76, 6.5, 39.66], [-7.88, 2.97, 39.66], [-1.48, 0.7, 38.83], [-7.6, 4.23, 38.83], [-2.16, 5.42, 38.65], [-8.27, 1.89, 38.65], [-2.2, 2.82, 38.59], [-8.31, 6.35, 38.59], [-4.43, 1.47, 38.54], [-10.54, 5.0, 38.54], [-0.01, 3.26, 38.37], [-6.12, 6.79, 38.37], [-5.17, 0.6, 37.52], [-11.28, 4.13, 37.52], [-4.21, 6.78, 36.7], [-10.32, 3.25, 36.7], [-12.04, 4.98, 36.5], [-5.93, 1.45, 36.5], [-2.03, 6.35, 36.47], [-8.14, 2.82, 36.47], [-2.07, 1.89, 36.41], [-8.18, 5.42, 36.41], [-2.75, 4.23, 36.22], [-8.86, 0.71, 36.22], [-2.46, 2.97, 35.38], [-8.57, 6.5, 35.38], [-3.71, 2.58, 34.56], [-9.82, 6.11, 34.56], [-1.34, 3.19, 34.35], [-7.45, 6.72, 34.35], [-5.17, 0.9, 34.31], [-11.28, 4.43, 34.31], [-2.88, 6.73, 34.28], [-8.99, 3.2, 34.28], [-0.52, 6.1, 34.05], [-6.63, 2.57, 34.05], [-1.76, 6.49, 33.27], [-7.88, 2.94, 33.27], [-1.52, 0.64, 32.33], [-7.63, 4.13, 32.3], [-2.18, 5.4, 32.22], [-8.26, 1.82, 32.23], [-2.2, 2.79, 32.18], [-8.24, 6.28, 32.15], [-4.41, 1.51, 32.07], [-10.6, 5.17, 32.14], [-12.19, 3.29, 32.1], [-6.06, 6.76, 32.02], [-5.22, 0.62, 31.1], [-11.27, 4.15, 31.22], [-4.26, 6.81, 30.26], [-10.23, 3.3, 30.48], [-12.14, 4.85, 30.12], [-6.13, 1.43, 30.18], [-2.18, 6.33, 30.23], [-8.02, 2.6, 30.2], [-1.85, 1.95, 30.02], [-8.02, 5.57, 29.84], [-2.77, 4.22, 29.88], [-9.08, 0.74, 29.8], [-2.44, 2.97, 29.0], [-8.75, 6.55, 28.9], [-3.67, 2.44, 28.32], [-10.1, 5.92, 28.42], [-1.34, 3.36, 27.95], [-8.0, 6.99, 27.65], [-11.35, 4.02, 28.24]], "relaxed_positions_A": [[-8.15, 2.35, 6.78], [-6.11, 1.18, 7.32], [-8.15, 0.0, 9.4], [-8.15, 2.35, 11.47], [-6.11, 1.18, 12.1], [-8.15, 2.35, 13.87], [-6.11, 1.18, 14.5], [-8.15, 0.0, 16.57], [-8.15, 2.35, 18.63], [-6.11, 1.18, 19.26], [-8.15, 2.35, 21.03], [-6.1, 1.19, 21.67], [-8.1, 0.01, 23.7], [-8.12, 2.35, 25.75], [-6.03, 1.27, 26.24], [-10.19, 5.88, 6.78], [-8.15, 4.7, 7.32], [-10.19, 3.53, 9.4], [-10.18, 5.88, 11.47], [-8.15, 4.7, 12.1], [-10.18, 5.88, 13.87], [-8.15, 4.7, 14.5], [-10.18, 3.53, 16.57], [-10.18, 5.88, 18.63], [-8.15, 4.7, 19.26], [-10.18, 5.88, 21.03], [-8.14, 4.7, 21.67], [-10.21, 3.56, 23.73], [-9.96, 6.07, 25.79], [-8.21, 4.52, 26.4], [-4.08, 2.35, 6.78], [-2.04, 1.18, 7.32], [-4.07, 0.0, 9.4], [-4.07, 2.35, 11.47], [-2.04, 1.18, 12.1], [-4.07, 2.35, 13.87], [-2.04, 1.18, 14.5], [-4.07, 0.0, 16.57], [-4.07, 2.35, 18.63], [-2.04, 1.18, 19.26], [-4.07, 2.35, 21.03], [-2.05, 1.16, 21.65], [-4.09, 0.01, 23.72], [-4.1, 2.38, 25.91], [-2.0, 0.96, 26.26], [-6.11, 5.88, 6.78], [-4.08, 4.7, 7.32], [-6.11, 3.53, 9.4], [-6.11, 5.88, 11.47], [-4.07, 4.7, 12.1], [-6.11, 5.88, 13.87], [-4.07, 4.7, 14.5], [-6.11, 3.53, 16.57], [-6.11, 5.88, 18.63], [-4.07, 4.7, 19.26], [-6.11, 5.88, 21.03], [-4.09, 4.71, 21.67], [-6.11, 3.59, 23.75], [-6.14, 5.97, 25.98], [-4.13, 4.89, 26.4], [-0.0, 2.35, 6.78], [-10.19, 1.18, 7.32], [-0.0, 0.0, 9.4], [0.0, 2.35, 11.47], [-10.18, 1.18, 12.1], [0.0, 2.35, 13.87], [-10.18, 1.18, 14.5], [0.0, 0.0, 16.57], [0.0, 2.35, 18.63], [-10.18, 1.18, 19.26], [0.0, 2.35, 21.03], [-10.18, 1.18, 21.65], [-12.19, 6.98, 23.69], [-0.12, 2.13, 25.6], [-10.33, 1.34, 26.31], [-2.04, 5.88, 6.78], [-0.0, 4.7, 7.32], [-2.04, 3.53, 9.4], [-2.04, 5.88, 11.47], [0.0, 4.7, 12.1], [-2.04, 5.88, 13.87], [0.0, 4.7, 14.5], [-2.04, 3.53, 16.57], [-2.04, 5.88, 18.63], [0.0, 4.7, 19.26], [-2.04, 5.88, 21.03], [-12.21, 4.69, 21.65], [-2.06, 3.52, 23.71], [-2.14, 5.85, 25.72], [-12.02, 4.99, 26.55], [-5.14, 0.76, 46.83], [-3.14, -0.0, 46.94], [-8.28, 4.25, 46.74], [-0.81, 6.02, 47.0], [-6.31, 2.65, 46.79], [-1.87, 6.55, 46.13], [-7.46, 3.23, 45.94], [-1.43, 0.71, 45.2], [-6.96, 4.14, 44.74], [-2.37, 5.53, 45.03], [-8.24, 2.1, 45.24], [-1.99, 2.8, 44.93], [-8.38, 5.83, 45.06], [-4.34, 1.64, 44.96], [-10.36, 4.98, 44.85], [-12.15, 3.25, 44.81], [-5.94, 6.91, 44.98], [-5.1, 0.7, 43.95], [-11.22, 4.12, 43.94], [-4.18, 6.89, 43.1], [-10.37, 3.22, 43.02], [-12.07, 4.98, 42.96], [-5.97, 1.47, 42.98], [-1.97, 6.33, 42.97], [-8.18, 2.73, 42.92], [-2.09, 1.98, 42.9], [-8.21, 5.36, 42.83], [-2.78, 4.28, 42.64], [-8.88, 0.65, 42.71], [-2.49, 3.03, 41.81], [-8.6, 6.48, 41.84], [-3.72, 2.57, 41.0], [-9.83, 6.1, 41.0], [-1.35, 3.18, 40.8], [-7.46, 6.71, 40.8], [-5.18, 0.89, 40.75], [-11.3, 4.42, 40.75], [-2.9, 6.71, 40.72], [-9.01, 3.19, 40.72], [-0.53, 6.09, 40.5], [-6.64, 2.56, 40.5], [-1.78, 6.48, 39.68], [-7.89, 2.96, 39.68], [-1.5, 0.69, 38.85], [-7.61, 4.22, 38.85], [-2.18, 5.41, 38.67], [-8.29, 1.88, 38.67], [-2.22, 2.81, 38.61], [-8.33, 6.33, 38.61], [-4.44, 1.46, 38.57], [-10.55, 4.99, 38.57], [-0.03, 3.25, 38.39], [-6.14, 6.78, 38.39], [-5.18, 0.59, 37.54], [-11.3, 4.12, 37.54], [-4.22, 6.76, 36.72], [-10.33, 3.24, 36.72], [-12.06, 4.97, 36.52], [-5.95, 1.44, 36.52], [-2.05, 6.34, 36.49], [-8.16, 2.81, 36.49], [-2.08, 1.88, 36.43], [-8.19, 5.41, 36.43], [-2.77, 4.22, 36.24], [-8.88, 0.7, 36.24], [-2.48, 2.96, 35.41], [-8.59, 6.49, 35.41], [-3.72, 2.57, 34.58], [-9.83, 6.1, 34.58], [-1.35, 3.18, 34.38], [-7.46, 6.71, 34.38], [-5.18, 0.89, 34.33], [-11.3, 4.42, 34.33], [-2.9, 6.71, 34.3], [-9.01, 3.19, 34.3], [-0.53, 6.09, 34.08], [-6.64, 2.56, 34.08], [-1.76, 6.54, 33.28], [-7.89, 2.95, 33.27], [-1.48, 0.73, 32.44], [-7.62, 4.16, 32.36], [-2.17, 5.48, 32.19], [-8.26, 1.84, 32.24], [-2.22, 2.79, 32.16], [-8.27, 6.26, 32.1], [-4.42, 1.44, 32.12], [-10.61, 5.12, 32.18], [-12.23, 3.28, 32.13], [-6.08, 6.7, 32.05], [-5.23, 0.57, 31.13], [-11.29, 4.11, 31.24], [-4.28, 6.76, 30.28], [-10.25, 3.24, 30.54], [-12.13, 4.83, 30.14], [-6.14, 1.4, 30.23], [-2.21, 6.27, 30.16], [-8.06, 2.53, 30.17], [-1.88, 1.94, 30.07], [-8.07, 5.51, 29.9], [-2.81, 4.21, 29.89], [-9.11, 0.67, 29.89], [-2.44, 2.95, 29.0], [-8.76, 6.51, 28.93], [-3.66, 2.41, 28.32], [-10.1, 5.91, 28.42], [-1.32, 3.35, 28.01], [-7.96, 7.0, 27.74], [-11.32, 4.0, 28.22]], "largest_force_eV_per_A": 0.064}, "notes_on_the_results": {"warnings": ["BiPO₄'s bare levels, and so the dipole, are those of its partly filled plane, and may be far from a real surface's. So may the line-up, where the crystals hardly bond.", "Alone, the slab of BiPO₄ has rearranged, moving an atom of O by 1.3 Å. Its bare levels are that slab's, and the work is measured against it.", "The comparison with measurements had no search of the whole zone, and took every spin–orbit shift from r²SCAN, so it doesn't test how the edges of BiPO₄ are found here."]}, "run_times": ["structure search with the learned potential PET-MAD and D3 (198 atoms): 708 s on 16 vCPUs (AMD EPYC).", "r²SCAN+rVV10 potentials and edges of a bulk crystal in our DFT code, 2 runs (5 to 18 atoms): 5 to 7 s each on 16 vCPUs (AMD EPYC).", "HSE06 band edges of a bulk crystal in our DFT code, 2 runs (5 to 18 atoms): 7 to 23 s each on 16 vCPUs (AMD EPYC).", "r²SCAN+rVV10 relaxation of a slab in our DFT code, 3 runs (90 to 198 atoms): 127 to 1,261 s each on 16 vCPUs (Intel Xeon).", "r²SCAN+rVV10 single point of a slab in our DFT code, 3 runs (90 to 198 atoms): 93 to 546 s each on 16 vCPUs (Intel Xeon).", "HSE06 band edges of La₂O₂Se, at listed points and over the zone, in our DFT code (5 atoms): 19 s on 16 vCPUs (AMD EPYC).", "HSE06 band edges of BiPO₄, at listed points and over the zone, in our DFT code (18 atoms): 28 s on 16 vCPUs (AMD EPYC).", "HSE06 band edges of BiPO₄ over the zone, without and with spin–orbit coupling, each started from r²SCAN, in our DFT code (18 atoms): 442 s on 16 vCPUs (Intel Xeon)."]}